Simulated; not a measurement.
{"material": "P-62m Pd₂Si(11-21) on P-3m1 La₂O₃(01-11)", "family": "metals on semiconductors and insulators", "design": {"substrate": "La2O3", "film": "Pd2Si", "fit": 1}, "method": "One abrupt interface between two stoichiometric slabs in vacuum, at 0 K, with the film strained to the substrate. Indices are on the axes of each space group's standard setting. Each crystal was relaxed beforehand in r²SCAN+rVV10 in VASP. The learned potential PET-MAD ranked its faces and endings, and with D3 chose the arrangement, and but for magnetic metals and some other magnets set the film's thinning and inner displacements and each slab's far face, which DFT holds as they are. r²SCAN+rVV10 in our DFT code (PAW, 480 eV, dipole correction) relaxed up to 6 Å on each side of the interface, and the same atoms of each slab alone, for up to three pairs of endings. The values are those of the pair with the highest work of separation less the cost of its two cuts, which is the potential's less what the bare slabs gain in DFT. Band edges are those of the unstrained bulk crystals in HSE06, plus any spin–orbit shift from r²SCAN in VASP, lined up by the atoms' potentials in each slab's middle, and followed to the interface along any field there.", "check_against_measurements": {"summary": "The barriers were compared with published measurements on 249 pairs, whatever face was measured and with a pair's two barriers related by its measured gap, and were 0.45 eV off for electrons and 0.53 for holes (root mean square), with the largest misses on wide gaps. Their differences between two substrates under one metal beat predicting none, though for electrons only narrowly without the gaps of over 5 eV, but those between two metals on one substrate didn't: they were 0.44 eV off against 0.38, though 70% of those measured at 0.2 eV or more had the right sign. The works were compared with those of 62 pairs, mostly from liquid drops on ceramics or glass and then raised by 28% (the median by which the solid metals' calculated surface energies exceed their liquids' measured surface tensions), and were 0.76 J/m² too high on average, most of all on nitrides, SiC and diamond, and their differences were worse than predicting none (1.04 against 0.54 J/m²). The dipole is unchecked. Where two metals' barriers were calculated to differ by 0.65 eV or more, the measured difference was typically a third of that, so a ranking of metals is the calculation's, and may not hold in real contacts. The 25 electron barriers that were calculated at 0.6 eV or less, with 1.5 eV or more for holes, were 0.5 eV too low on average. About a fifth of the library was added after this comparison: most of its magnets, ordered alloys and semimetals, every crystal of over 24 atoms, and those with Pr, Nd or a noble gas. Eleven electron barriers with those metals, seven of them Cr's, were then 0.77 eV off, or 0.43 without Cr on BN, which was 2.2 eV too low. Three more were stopped unfinished.", "properties": {"electron barrier": {"bar": "missed, with an error in a change of substrate of 0.63 eV, against a bar of 0.40 and 1.31 for predicting no change", "least_change_taken_as_resolved": "0.65 eV"}, "hole barrier": {"bar": "missed, with an error in a change of substrate of 0.80 eV, against a bar of 0.40 and 1.71 for predicting no change", "least_change_taken_as_resolved": "0.8 eV"}}, "failed": {"a barrier's change between two metals on one substrate": "an error of 0.44 eV, against a bar of 0.40 and 0.38 for predicting no change", "work of separation": "an error in a change of 1.04 J/m², against a bar of 0.45 and 0.54 for predicting no change"}}, "known_limit": "Against measurements of liquid metals on crystals with a gap, this method's works of separation did worse than predicting no change. They are those of ideal, clean faces, and can be many times the measured ones, above all on diamond, SiC and nitrides.", "warnings": ["Nothing tests how far the two crystals would react in time, or whether this interface could be grown. Other faces, endings or oxygen contents can give very different values."], "substrate": {"formula": "La2O3", "space_group": "P-3m1", "lattice_lengths_A": [3.924, 3.924, 6.077], "face": "(01-11)", "cells_in_the_ending": 1, "outer_planes_before_relaxing": "O, LaO at 0.8 Å, La at 1.2 Å, O at 1.9 Å", "on_the_relaxed_bare_face": "each element's outermost atom lies at a depth of 0.0 Å for O and 0.6 Å for La", "hse06_gap_eV": 5.27, "r2scan_rvv10_gap_without_spin_orbit_coupling_eV": 4.18, "spin_orbit_coupling_included": true, "bare_ionisation_energy_eV": 5.92, "bare_electron_affinity_eV": 0.65}, "film": {"formula": "Pd2Si", "space_group": "P-62m", "lattice_lengths_A": [6.466, 6.466, 3.492], "face": "(11-21)", "cells_in_the_ending": 1, "outer_planes_before_relaxing": "Pd₂Si₂, Pd₃ at 0.6 Å, PdSi at 1.2 Å, Pd₂Si₂ at 2.5 Å", "on_the_relaxed_bare_face": "each element's outermost atom lies at a depth of 0.0 Å for Si and 0.1 Å for Pd", "note": "The lattice lengths are the unstrained crystal's, and the bare levels the strained film's.", "bare_work_function_eV": 5.06}, "fit": "2 cells of Pd₂Si(11-21) on 4 of La₂O₃(01-11), with [1-213] along [1-213], in 109.3 Å² and 230 atoms; the film is strained by +5.0% and −2.3% in the plane and −1.3% along its normal", "values": {"electron_barrier_eV": 2.48, "hole_barrier_eV": 2.8, "work_of_separation_J_per_m2": 1.26, "shortest_distance_across_A": 1.66, "interface_dipole_eV": 1.94}, "standard_errors": {}, "definitions": {"electron_barrier_eV": "The substrate's conduction edge less the Fermi level.", "hole_barrier_eV": "The Fermi level less the substrate's valence edge.", "work_of_separation_J_per_m2": "The energy to part the interface into two relaxed slabs, with the film still strained.", "shortest_distance_across_A": "The shortest distance between an atom of the substrate and one of the film.", "interface_dipole_eV": "How far joining raises the film's levels against the substrate's, from where a common vacuum level puts them."}, "search": ["the learned potential PET-MAD, with D3's dispersion, relaxed 32 placings, and has a work of separation of 1.35 J/m² for this one", "La₂O₃ ends, before relaxing and in one cell of its face, in O, LaO at 0.8 Å, La at 1.2 Å, O at 1.9 Å", "Pd₂Si ends, before relaxing and in one cell of its face, in Pd₂Si₂, Pd₃ at 0.6 Å, PdSi at 1.2 Å, Pd₂Si₂ at 2.5 Å"], "other_endings": [], "bonding": "shortest distance across 1.66 Å (Si–O, the film's atom first); contacts within 1.17 times their covalent radii and 0.7 Å of both atoms' shortest: Si–O 1.8 per nm² at 1.66–1.68 Å, Pd–O 0.9 per nm² at 2.38 Å, Pd–La 10.1 per nm² at 3.10–4.03 Å, Si–La 3.7 per nm² at 3.47–3.72 Å", "structure": {"cell_A": [[-1.962, 6.963, 0.0], [-13.734, -6.963, 0.0], [0.0, 0.0, 44.8]], "symbols": "O La O La O O La O La O O La O La O O La O La O O La O La O O La O La O O La O La O O La O La O O La O La O O La O La O O La O La O O La O La O O La O La O O La O La O O La O La O O La O La O O La O La O O La O La O O La O La O O La O La O O La O La O O La O La O O La O La O O La O La O O La O La O O La O La O O La O La O O La O La O Si Pd Pd Pd Pd Pd Pd Si Si Si Pd Pd Pd Pd Pd Pd Si Si Si Pd Pd Pd Pd Pd Pd Si Si Si Pd Pd Pd Pd Pd Pd Si Si Si Pd Pd Pd Pd Pd Pd Si Si Si Pd Pd Pd Pd Pd Pd Si Si Si Pd Pd Pd Pd Pd Pd Si Si Si Pd Pd Pd Pd Pd Pd Si Si Si Pd Pd Pd Pd Pd Pd Si Si Si Pd Pd Pd Pd Pd Pd Si Si", "substrate_atoms": 140, "positions_from_the_learned_potential_A": [[-7.85, -1.0, 6.58], [-5.89, -2.13, 7.16], [-9.81, 2.83, 7.59], [-7.85, 1.05, 7.72], [-9.81, -0.06, 8.37], [-5.89, -2.62, 9.44], [-7.85, -3.78, 10.06], [-7.85, 1.31, 10.27], [-5.89, -0.53, 10.65], [-7.85, -1.65, 11.29], [-9.81, 2.65, 12.39], [-7.85, 1.53, 13.05], [-5.89, -0.33, 13.31], [-7.85, -2.18, 13.58], [-7.85, 3.65, 14.24], [-7.85, 0.99, 15.35], [-5.89, -0.13, 16.02], [-7.85, -1.99, 16.28], [-7.85, 3.12, 16.54], [-9.81, 1.99, 17.21], [-5.89, -0.66, 18.32], [-7.85, -1.79, 18.99], [-7.85, 3.32, 19.25], [-9.81, 1.46, 19.51], [-7.85, 0.34, 20.17], [-7.85, -2.38, 21.28], [-7.84, 3.5, 22.01], [-9.79, 1.69, 22.47], [-7.84, -0.21, 22.49], [-5.88, -1.37, 23.11], [-7.85, 3.17, 24.42], [-9.81, 1.89, 24.93], [-11.66, 0.1, 24.94], [-5.85, -1.58, 25.41], [-7.98, -2.89, 26.13], [-3.93, -1.0, 6.58], [-3.93, 4.84, 7.16], [-5.88, 2.83, 7.59], [-3.93, 1.05, 7.72], [-5.89, -0.06, 8.37], [-3.92, 4.35, 9.44], [-5.89, 3.18, 10.06], [-3.93, 1.31, 10.27], [-1.96, -0.53, 10.65], [-3.92, -1.65, 11.29], [-5.89, 2.65, 12.39], [-3.92, 1.53, 13.05], [-1.96, -0.33, 13.31], [-5.89, 4.78, 13.58], [-3.92, 3.65, 14.24], [-3.92, 0.99, 15.35], [-1.96, -0.13, 16.02], [-3.92, -1.99, 16.28], [-3.92, 3.12, 16.54], [-5.89, 1.99, 17.21], [-1.96, -0.66, 18.32], [-3.92, -1.79, 18.99], [-3.92, 3.32, 19.25], [-5.89, 1.46, 19.51], [-3.92, 0.34, 20.17], [-5.9, 4.64, 21.28], [-3.92, 3.54, 21.94], [-5.93, 1.71, 22.33], [-3.94, -0.18, 22.46], [-3.9, 5.68, 23.09], [-3.95, 3.11, 24.24], [-5.88, 1.94, 24.95], [-7.66, 0.18, 24.88], [-3.72, 5.31, 25.36], [-5.69, 4.17, 26.2], [-1.96, 5.97, 6.58], [-13.74, -2.13, 7.16], [-1.96, 2.83, 7.59], [-13.74, -5.92, 7.72], [-1.96, -0.06, 8.37], [-13.73, -2.62, 9.44], [-1.96, 3.18, 10.06], [-13.74, -5.66, 10.27], [-13.73, -0.53, 10.65], [-1.96, 5.31, 11.29], [-1.96, 2.65, 12.39], [-13.73, -5.44, 13.05], [-13.73, -0.33, 13.31], [-1.96, 4.78, 13.58], [-13.73, -3.31, 14.24], [-13.73, -5.97, 15.35], [-13.73, -0.13, 16.02], [-1.96, 4.98, 16.28], [-13.73, -3.84, 16.54], [-1.96, 1.99, 17.21], [-13.73, -0.66, 18.32], [-1.96, 5.17, 18.99], [-13.73, -3.65, 19.25], [-1.96, 1.46, 19.51], [-13.73, -6.63, 20.17], [-1.93, 4.65, 21.28], [-13.72, -3.48, 21.95], [-1.99, 1.73, 22.3], [-15.63, -0.17, 22.46], [-13.71, -1.39, 23.13], [-13.7, -4.0, 24.27], [-2.01, 1.93, 24.84], [-4.1, 0.15, 24.87], [-13.8, -1.83, 25.41], [-1.98, 3.95, 25.95], [-11.77, -1.0, 6.58], [-9.82, -2.13, 7.16], [-11.77, -4.13, 7.59], [-11.77, 1.05, 7.72], [-13.73, -0.06, 8.37], [-9.81, -2.62, 9.44], [-11.77, -3.78, 10.06], [-11.77, 1.31, 10.27], [-9.81, -0.53, 10.65], [-11.77, -1.65, 11.29], [-11.77, -4.31, 12.39], [-11.77, 1.53, 13.05], [-9.81, -0.33, 13.31], [-11.77, -2.18, 13.58], [-9.81, -3.31, 14.24], [-11.77, 0.99, 15.35], [-9.81, -0.13, 16.02], [-11.77, -1.99, 16.28], [-9.81, -3.84, 16.54], [-11.77, -4.97, 17.21], [-9.81, -0.66, 18.32], [-11.77, -1.79, 18.99], [-9.81, -3.65, 19.25], [-11.77, -5.5, 19.51], [-11.77, 0.34, 20.17], [-11.76, -2.33, 21.28], [-9.83, -3.47, 21.99], [-11.76, -5.32, 22.2], [-11.79, -0.18, 22.48], [-9.81, -1.37, 23.12], [-9.87, -3.95, 24.34], [-11.81, -5.07, 25.14], [-15.64, 0.02, 24.93], [-10.04, -1.76, 25.39], [-11.87, -2.93, 26.11], [-1.68, 5.1, 38.22], [-3.85, 5.94, 38.22], [-4.43, -0.04, 37.72], [-6.22, 2.28, 37.75], [-14.31, -3.92, 37.79], [-3.42, 3.34, 37.25], [-6.57, -3.07, 37.22], [-2.12, 1.17, 37.31], [-5.67, 4.57, 37.31], [-6.04, 0.54, 36.07], [-1.46, 4.9, 35.84], [-4.17, 5.69, 35.5], [-3.65, 1.22, 35.41], [-5.02, -1.58, 35.44], [-0.99, 2.19, 35.09], [-5.99, 2.83, 34.99], [-15.32, 0.05, 34.76], [-3.19, 3.48, 34.77], [-3.74, -0.48, 33.67], [-6.03, 0.39, 33.61], [-1.77, 4.83, 33.15], [-1.38, 0.21, 33.12], [-4.65, 4.38, 33.1], [-5.52, -2.21, 32.75], [-3.66, 1.84, 32.6], [-6.15, 2.52, 32.51], [-0.92, 2.52, 32.51], [-3.34, 5.45, 31.31], [-3.61, -0.58, 31.24], [-6.19, 0.47, 30.88], [-7.9, 2.71, 30.91], [-2.2, 3.44, 30.68], [-5.12, 3.65, 30.46], [-1.24, 0.84, 30.46], [-3.7, 1.57, 30.0], [-5.43, -1.9, 30.27], [-7.82, 1.11, 28.91], [-3.3, 5.47, 28.84], [-3.99, -0.73, 28.47], [-5.5, 1.65, 28.38], [-6.8, -0.96, 28.56], [-2.94, 2.88, 27.97], [-7.62, 3.49, 28.36], [-1.94, 0.71, 28.12], [-5.26, 3.96, 27.81], [-8.54, 1.62, 38.22], [-10.72, 2.46, 38.22], [-11.29, -3.52, 37.72], [-13.09, -1.2, 37.75], [-7.44, -0.44, 37.79], [-10.29, -0.14, 37.25], [-13.43, -6.55, 37.22], [-8.99, -2.31, 37.31], [-12.53, 1.09, 37.31], [-12.91, -2.94, 36.07], [-8.33, 1.42, 35.84], [-11.04, 2.2, 35.5], [-10.52, -2.26, 35.41], [-11.89, -5.07, 35.44], [-7.85, -1.29, 35.09], [-12.86, -0.65, 34.99], [-8.45, 3.53, 34.76], [-10.06, 0.0, 34.77], [-10.61, -3.97, 33.67], [-12.89, -3.09, 33.61], [-8.63, 1.35, 33.15], [-8.25, -3.27, 33.12], [-11.52, 0.9, 33.1], [-12.42, -5.73, 32.72], [-10.55, -1.68, 32.6], [-13.03, -0.96, 32.5], [-7.74, -0.98, 32.53], [-10.24, 1.97, 31.28], [-10.57, -4.17, 31.24], [-13.1, -3.09, 30.78], [-14.73, -0.8, 30.8], [-9.02, -0.03, 30.8], [-11.88, 0.07, 30.42], [-8.3, -2.71, 30.32], [-10.67, -2.06, 30.13], [-12.44, -5.42, 30.14], [-14.65, -2.36, 28.87], [-10.1, 1.91, 28.72], [-10.89, -4.52, 28.49], [-12.22, -2.02, 28.3], [-13.87, -4.6, 28.38], [-9.6, -0.86, 28.28], [-14.21, -0.03, 28.18], [-8.02, -2.83, 27.78], [-11.82, 0.35, 27.92]], "relaxed_positions_A": [[-7.85, -1.0, 6.58], [-5.89, -2.13, 7.16], [-9.81, 2.83, 7.59], [-7.85, 1.05, 7.72], [-9.81, -0.06, 8.37], [-5.89, -2.62, 9.44], [-7.85, -3.78, 10.06], [-7.85, 1.31, 10.27], [-5.89, -0.53, 10.65], [-7.85, -1.65, 11.29], [-9.81, 2.65, 12.39], [-7.85, 1.53, 13.05], [-5.89, -0.33, 13.31], [-7.85, -2.18, 13.58], [-7.85, 3.65, 14.24], [-7.85, 0.99, 15.35], [-5.89, -0.13, 16.02], [-7.85, -1.99, 16.28], [-7.85, 3.12, 16.54], [-9.81, 1.99, 17.21], [-5.89, -0.66, 18.32], [-7.85, -1.79, 18.99], [-7.85, 3.32, 19.25], [-9.81, 1.46, 19.51], [-7.85, 0.34, 20.17], [-7.85, -2.41, 21.27], [-7.84, 3.47, 22.02], [-9.78, 1.66, 22.47], [-7.85, -0.25, 22.5], [-5.89, -1.41, 23.13], [-7.84, 3.11, 24.45], [-9.8, 1.85, 24.95], [-11.69, 0.04, 24.94], [-5.85, -1.66, 25.43], [-7.97, -2.94, 26.19], [-3.93, -1.0, 6.58], [-3.93, 4.84, 7.16], [-5.88, 2.83, 7.59], [-3.93, 1.05, 7.72], [-5.89, -0.06, 8.37], [-3.92, 4.35, 9.44], [-5.89, 3.18, 10.06], [-3.93, 1.31, 10.27], [-1.96, -0.53, 10.65], [-3.92, -1.65, 11.29], [-5.89, 2.65, 12.39], [-3.92, 1.53, 13.05], [-1.96, -0.33, 13.31], [-5.89, 4.78, 13.58], [-3.92, 3.65, 14.24], [-3.92, 0.99, 15.35], [-1.96, -0.13, 16.02], [-3.92, -1.99, 16.28], [-3.92, 3.12, 16.54], [-5.89, 1.99, 17.21], [-1.96, -0.66, 18.32], [-3.92, -1.79, 18.99], [-3.92, 3.32, 19.25], [-5.89, 1.46, 19.51], [-3.92, 0.34, 20.17], [-5.9, 4.59, 21.27], [-3.92, 3.51, 21.96], [-5.94, 1.65, 22.36], [-3.95, -0.21, 22.48], [-3.91, 5.65, 23.11], [-3.98, 3.04, 24.26], [-5.88, 1.89, 24.99], [-7.73, 0.12, 24.9], [-3.73, 5.27, 25.38], [-5.68, 4.11, 26.24], [-1.96, 5.97, 6.58], [-13.74, -2.13, 7.16], [-1.96, 2.83, 7.59], [-13.74, -5.92, 7.72], [-1.96, -0.06, 8.37], [-13.73, -2.62, 9.44], [-1.96, 3.18, 10.06], [-13.74, -5.66, 10.27], [-13.73, -0.53, 10.65], [-1.96, 5.31, 11.29], [-1.96, 2.65, 12.39], [-13.73, -5.44, 13.05], [-13.73, -0.33, 13.31], [-1.96, 4.78, 13.58], [-13.73, -3.31, 14.24], [-13.73, -5.97, 15.35], [-13.73, -0.13, 16.02], [-1.96, 4.98, 16.28], [-13.73, -3.84, 16.54], [-1.96, 1.99, 17.21], [-13.73, -0.66, 18.32], [-1.96, 5.17, 18.99], [-13.73, -3.65, 19.25], [-1.96, 1.46, 19.51], [-13.73, -6.63, 20.17], [-1.94, 4.61, 21.27], [-13.72, -3.5, 21.97], [-1.99, 1.7, 22.32], [-15.63, -0.2, 22.48], [-13.71, -1.43, 23.14], [-13.7, -4.05, 24.29], [-2.02, 1.89, 24.89], [-4.1, 0.07, 24.89], [-13.79, -1.88, 25.43], [-2.0, 3.92, 25.96], [-11.77, -1.0, 6.58], [-9.82, -2.13, 7.16], [-11.77, -4.13, 7.59], [-11.77, 1.05, 7.72], [-13.73, -0.06, 8.37], [-9.81, -2.62, 9.44], [-11.77, -3.78, 10.06], [-11.77, 1.31, 10.27], [-9.81, -0.53, 10.65], [-11.77, -1.65, 11.29], [-11.77, -4.31, 12.39], [-11.77, 1.53, 13.05], [-9.81, -0.33, 13.31], [-11.77, -2.18, 13.58], [-9.81, -3.31, 14.24], [-11.77, 0.99, 15.35], [-9.81, -0.13, 16.02], [-11.77, -1.99, 16.28], [-9.81, -3.84, 16.54], [-11.77, -4.97, 17.21], [-9.81, -0.66, 18.32], [-11.77, -1.79, 18.99], [-9.81, -3.65, 19.25], [-11.77, -5.5, 19.51], [-11.77, 0.34, 20.17], [-11.77, -2.38, 21.27], [-9.83, -3.5, 22.0], [-11.75, -5.36, 22.25], [-11.8, -0.22, 22.49], [-9.82, -1.4, 23.13], [-9.85, -3.98, 24.36], [-11.79, -5.12, 25.13], [-15.62, -0.05, 24.93], [-10.01, -1.79, 25.41], [-11.83, -2.98, 26.18], [-1.66, 5.12, 38.28], [-3.84, 5.96, 38.27], [-4.42, -0.02, 37.78], [-6.21, 2.3, 37.81], [-14.3, -3.9, 37.84], [-3.41, 3.36, 37.3], [-6.56, -3.05, 37.28], [-2.11, 1.19, 37.36], [-5.66, 4.59, 37.37], [-6.03, 0.56, 36.12], [-1.45, 4.92, 35.9], [-4.16, 5.71, 35.55], [-3.64, 1.24, 35.46], [-5.01, -1.56, 35.5], [-0.98, 2.21, 35.14], [-5.98, 2.85, 35.04], [-15.31, 0.07, 34.82], [-3.18, 3.5, 34.83], [-3.73, -0.46, 33.73], [-6.02, 0.41, 33.67], [-1.76, 4.85, 33.21], [-1.37, 0.23, 33.18], [-4.64, 4.4, 33.16], [-5.51, -2.19, 32.76], [-3.7, 1.83, 32.6], [-6.13, 2.53, 32.57], [-0.9, 2.54, 32.57], [-3.32, 5.46, 31.37], [-3.59, -0.6, 31.26], [-6.2, 0.39, 30.94], [-7.88, 2.69, 30.97], [-2.17, 3.45, 30.73], [-5.08, 3.6, 30.54], [-1.25, 0.85, 30.54], [-3.66, 1.55, 30.03], [-5.33, -1.94, 30.25], [-7.84, 1.06, 28.96], [-3.33, 5.49, 28.91], [-3.99, -0.67, 28.47], [-5.52, 1.66, 28.5], [-6.78, -0.99, 28.6], [-2.97, 2.89, 28.05], [-7.66, 3.43, 28.42], [-1.91, 0.73, 28.15], [-5.34, 3.99, 27.88], [-8.53, 1.64, 38.28], [-10.71, 2.48, 38.27], [-11.28, -3.5, 37.78], [-13.08, -1.18, 37.81], [-7.43, -0.42, 37.84], [-10.28, -0.12, 37.3], [-13.42, -6.53, 37.28], [-8.97, -2.29, 37.36], [-12.52, 1.11, 37.37], [-12.89, -2.92, 36.12], [-8.32, 1.44, 35.9], [-11.03, 2.22, 35.55], [-10.51, -2.24, 35.46], [-11.87, -5.05, 35.5], [-7.84, -1.27, 35.14], [-12.85, -0.64, 35.04], [-8.44, 3.55, 34.82], [-10.05, 0.02, 34.83], [-10.6, -3.95, 33.73], [-12.88, -3.07, 33.67], [-8.62, 1.37, 33.21], [-8.24, -3.25, 33.18], [-11.5, 0.92, 33.16], [-12.42, -5.71, 32.76], [-10.61, -1.71, 32.6], [-13.02, -0.94, 32.57], [-7.73, -0.97, 32.62], [-10.21, 1.95, 31.33], [-10.53, -4.21, 31.27], [-13.05, -3.05, 30.82], [-14.71, -0.79, 30.87], [-9.03, -0.07, 30.89], [-11.85, 0.0, 30.48], [-8.3, -2.72, 30.33], [-10.67, -2.13, 30.12], [-12.41, -5.41, 30.2], [-14.68, -2.32, 28.88], [-10.13, 1.88, 28.8], [-10.93, -4.43, 28.52], [-12.26, -1.98, 28.3], [-13.9, -4.56, 28.52], [-9.59, -0.88, 28.35], [-14.27, 0.02, 28.26], [-8.02, -2.87, 27.84], [-11.89, 0.39, 28.0]], "largest_force_eV_per_A": 0.073}, "run_times": ["structure search with the learned potential PET-MAD and D3 (230 atoms): 638 s on 16 vCPUs (AMD EPYC).", "r²SCAN+rVV10 potentials and edges of a bulk crystal in our DFT code (5 atoms): 6 s on 16 vCPUs (AMD EPYC).", "HSE06 band edges of a bulk crystal in our DFT code (5 atoms): 7 s on 16 vCPUs (AMD EPYC).", "r²SCAN+rVV10 relaxation of a slab in our DFT code, 3 runs (90 to 230 atoms): 58 to 818 s each on 16 vCPUs (AMD EPYC, Intel Xeon).", "r²SCAN+rVV10 single point of a slab in our DFT code (230 atoms): 808 s on 60 vCPUs (Intel Xeon).", "r²SCAN+rVV10 single point of a slab in our DFT code, 2 runs (90 to 140 atoms): 147 to 157 s each on 16 vCPUs (Intel Xeon)."]}